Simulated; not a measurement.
{"series": "Diffusion of Si along the Σ9 (221)[1-10] symmetric tilt boundary of metals", "what_changes": "the host", "about": "These values are gathered from the members' own records, and the series may have further members that aren't given here. A pair of members is compared in the methods that have both. The methods disagree on it if two put it in opposite orders, each by more than any stated margin, and it's otherwise too close to tell if one is within that margin. Signs are counted likewise. A percentage is null where the mean size is within the margin. Agreement between methods doesn't show that they're right.", "quantities": [{"quantity": "activation energy in the easiest direction, in eV", "methods_and_checks": ["r²SCAN forms and saddles in the DFT code, from a learned potential's search, with the other methods as single points on those structures, scaled to their own lattices. They're at 0 K, with one defect in a small periodic cell. Each activation energy counts from the lowest state in its own cell, so a boundary that binds the mover can have a higher one than the crystal and still carry more. H, B, C, N and O were made to travel only as interstitials. This sort missed its lab check, of activation energies in metals. Differences between guests in one metal were off by 0.41 eV, or 148% of their measured size. Differences between metals' self-diffusion were off by 0.50 eV, or 54% of their measured size. Most guests' measurements are of the triple product, which includes segregation, and were compared with the route's top over the guest in the perfect crystal. The median of three of our higher-energy boundaries stood for a polycrystal. Each was taken in its easiest direction, though a real polycrystal needs the harder ones too."], "members": [{"member": "Al (fcc)", "r²SCAN": 0.78, "PBEsol": 0.68, "RPBE": 0.62}, {"member": "Cu (fcc)", "r²SCAN": 1.13, "PBEsol": 1.13, "RPBE": 0.94}, {"member": "Mo (bcc)", "note": "For Si as an interstitial, or on a site beside an interstitial Mo atom, at the boundary: its highest hop along [1-10] moves 4 atoms at once, by 7.7 Å in all, in a cell only 9.5 Å wide, so its barrier may depend on that width.", "r²SCAN": 2.13, "PBEsol": 2.03, "RPBE": 1.88}, {"member": "Rh (fcc)", "r²SCAN": 0.87, "PBEsol": 1.02, "RPBE": 0.76}, {"member": "W (bcc)", "note": "For Si in place of W, with one W vacancy, at the boundary: in this narrow cell it can travel through its periodic image, by a closed row of displaced atoms or by leaving a part of itself behind, which is no lone defect's route. Such forms, and the hops whose proposed paths do so, were set aside. For Si as an interstitial, or on a site beside an interstitial W atom, at the boundary: in this narrow cell it can travel through its periodic image, by a closed row of displaced atoms or by leaving a part of itself behind, which is no lone defect's route. Such forms, and the hops whose proposed paths do so, were set aside. ", "r²SCAN": 2.68, "PBEsol": 2.59, "RPBE": 2.47}, {"member": "Ir (fcc)", "r²SCAN": 0.98, "PBEsol": 1.01, "RPBE": 0.88}], "agreement": {"margin": 0.05, "all methods": {"on_each_member's_sign": {"agree": 6, "disagree": 0}, "on_each_pair's_order": {"agree": 14, "disagree": 0, "too_close_to_tell": 1}}, "PBEsol against r²SCAN": {"on_each_member's_sign": {"agree": 6, "disagree": 0}, "on_each_pair's_order": {"agree": 14, "disagree": 0, "too_close_to_tell": 1}, "mean_difference": -0.0183, "mean_absolute_difference_as_percent_of_the_mean_size": 5.5, "mean_absolute_difference_in_changes_between_members_as_percent_of_their_mean_size": 12.9}, "RPBE against r²SCAN": {"on_each_member's_sign": {"agree": 6, "disagree": 0}, "on_each_pair's_order": {"agree": 15, "disagree": 0}, "mean_difference": -0.17, "mean_absolute_difference_as_percent_of_the_mean_size": 11.9, "mean_absolute_difference_in_changes_between_members_as_percent_of_their_mean_size": 8.0}}}, {"quantity": "segregation energy of the lowest state, in eV (negative where it's bound)", "methods_and_checks": ["r²SCAN forms and saddles in the DFT code, from a learned potential's search, with the other methods as single points on those structures, scaled to their own lattices. They're at 0 K, with one defect in a small periodic cell. Each activation energy counts from the lowest state in its own cell, so a boundary that binds the mover can have a higher one than the crystal and still carry more. H, B, C, N and O were made to travel only as interstitials. This sort missed its lab check, of activation energies in metals. Differences between guests in one metal were off by 0.41 eV, or 148% of their measured size. Differences between metals' self-diffusion were off by 0.50 eV, or 54% of their measured size. Most guests' measurements are of the triple product, which includes segregation, and were compared with the route's top over the guest in the perfect crystal. The median of three of our higher-energy boundaries stood for a polycrystal. Each was taken in its easiest direction, though a real polycrystal needs the harder ones too."], "members": [{"member": "Al (fcc)", "r²SCAN": -0.25, "PBEsol": -0.2, "RPBE": -0.2}, {"member": "Cu (fcc)", "r²SCAN": -0.22, "PBEsol": -0.23, "RPBE": -0.2}, {"member": "Mo (bcc)", "note": "For Si as an interstitial, or on a site beside an interstitial Mo atom, at the boundary: its highest hop along [1-10] moves 4 atoms at once, by 7.7 Å in all, in a cell only 9.5 Å wide, so its barrier may depend on that width.", "r²SCAN": -1.44, "PBEsol": -1.24, "RPBE": -1.29}, {"member": "Rh (fcc)", "r²SCAN": -0.55, "PBEsol": -0.56, "RPBE": -0.54}, {"member": "W (bcc)", "note": "For Si in place of W, with one W vacancy, at the boundary: in this narrow cell it can travel through its periodic image, by a closed row of displaced atoms or by leaving a part of itself behind, which is no lone defect's route. Such forms, and the hops whose proposed paths do so, were set aside. For Si as an interstitial, or on a site beside an interstitial W atom, at the boundary: in this narrow cell it can travel through its periodic image, by a closed row of displaced atoms or by leaving a part of itself behind, which is no lone defect's route. Such forms, and the hops whose proposed paths do so, were set aside. ", "r²SCAN": -2.1, "PBEsol": -1.96, "RPBE": -1.97}, {"member": "Ir (fcc)", "r²SCAN": -0.7, "PBEsol": -0.59, "RPBE": -0.67}], "agreement": {"margin": 0.05, "all methods": {"on_each_member's_sign": {"agree": 6, "disagree": 0}, "on_each_pair's_order": {"agree": 13, "disagree": 0, "too_close_to_tell": 2}}, "PBEsol against r²SCAN": {"on_each_member's_sign": {"agree": 6, "disagree": 0}, "on_each_pair's_order": {"agree": 13, "disagree": 0, "too_close_to_tell": 2}, "mean_difference": 0.08, "mean_absolute_difference_as_percent_of_the_mean_size": 9.9, "mean_absolute_difference_in_changes_between_members_as_percent_of_their_mean_size": 11.9}, "RPBE against r²SCAN": {"on_each_member's_sign": {"agree": 6, "disagree": 0}, "on_each_pair's_order": {"agree": 14, "disagree": 0, "too_close_to_tell": 1}, "mean_difference": 0.065, "mean_absolute_difference_as_percent_of_the_mean_size": 7.4, "mean_absolute_difference_in_changes_between_members_as_percent_of_their_mean_size": 8.0}}}, {"quantity": "activation energy in the easiest direction less the perfect crystal's, in eV", "methods_and_checks": ["r²SCAN forms and saddles in the DFT code, from a learned potential's search, with the other methods as single points on those structures, scaled to their own lattices. They're at 0 K, with one defect in a small periodic cell. Each activation energy counts from the lowest state in its own cell, so a boundary that binds the mover can have a higher one than the crystal and still carry more. H, B, C, N and O were made to travel only as interstitials. This sort missed its lab check, of activation energies in metals. Differences between guests in one metal were off by 0.41 eV, or 148% of their measured size. Differences between metals' self-diffusion were off by 0.50 eV, or 54% of their measured size. Most guests' measurements are of the triple product, which includes segregation, and were compared with the route's top over the guest in the perfect crystal. The median of three of our higher-energy boundaries stood for a polycrystal. Each was taken in its easiest direction, though a real polycrystal needs the harder ones too."], "members": [{"member": "Al (fcc)", "r²SCAN": -0.56, "PBEsol": -0.6, "RPBE": -0.5}, {"member": "Cu (fcc)", "r²SCAN": -0.68, "PBEsol": -0.73, "RPBE": -0.62}, {"member": "Mo (bcc)", "note": "For Si as an interstitial, or on a site beside an interstitial Mo atom, at the boundary: its highest hop along [1-10] moves 4 atoms at once, by 7.7 Å in all, in a cell only 9.5 Å wide, so its barrier may depend on that width.", "r²SCAN": -2.11, "PBEsol": -2.05, "RPBE": -1.91}, {"member": "Rh (fcc)", "r²SCAN": -1.99, "PBEsol": -2.22, "RPBE": -1.85}, {"member": "W (bcc)", "note": "For Si in place of W, with one W vacancy, at the boundary: in this narrow cell it can travel through its periodic image, by a closed row of displaced atoms or by leaving a part of itself behind, which is no lone defect's route. Such forms, and the hops whose proposed paths do so, were set aside. For Si as an interstitial, or on a site beside an interstitial W atom, at the boundary: in this narrow cell it can travel through its periodic image, by a closed row of displaced atoms or by leaving a part of itself behind, which is no lone defect's route. Such forms, and the hops whose proposed paths do so, were set aside. ", "r²SCAN": -2.57, "PBEsol": -2.39, "RPBE": -2.22}, {"member": "Ir (fcc)", "r²SCAN": -2.24, "PBEsol": -2.59, "RPBE": -2.1}], "agreement": {"margin": 0.05, "all methods": {"on_each_member's_sign": {"agree": 6, "disagree": 0}, "on_each_pair's_order": {"agree": 13, "disagree": 2}}, "PBEsol against r²SCAN": {"on_each_member's_sign": {"agree": 6, "disagree": 0}, "on_each_pair's_order": {"agree": 13, "disagree": 2}, "mean_difference": -0.0717, "mean_absolute_difference_as_percent_of_the_mean_size": 9.0, "mean_absolute_difference_in_changes_between_members_as_percent_of_their_mean_size": 23.8}, "RPBE against r²SCAN": {"on_each_member's_sign": {"agree": 6, "disagree": 0}, "on_each_pair's_order": {"agree": 15, "disagree": 0}, "mean_difference": 0.158, "mean_absolute_difference_as_percent_of_the_mean_size": 9.4, "mean_absolute_difference_in_changes_between_members_as_percent_of_their_mean_size": 12.6}}}, {"quantity": "activation energy of that mover's dilute flux in the easiest direction less the perfect crystal's, in eV (with the segregation energy counted)", "methods_and_checks": ["r²SCAN forms and saddles in the DFT code, from a learned potential's search, with the other methods as single points on those structures, scaled to their own lattices. They're at 0 K, with one defect in a small periodic cell. Each activation energy counts from the lowest state in its own cell, so a boundary that binds the mover can have a higher one than the crystal and still carry more. H, B, C, N and O were made to travel only as interstitials. This sort missed its lab check, of activation energies in metals. Differences between guests in one metal were off by 0.41 eV, or 148% of their measured size. Differences between metals' self-diffusion were off by 0.50 eV, or 54% of their measured size. Most guests' measurements are of the triple product, which includes segregation, and were compared with the route's top over the guest in the perfect crystal. The median of three of our higher-energy boundaries stood for a polycrystal. Each was taken in its easiest direction, though a real polycrystal needs the harder ones too."], "members": [{"member": "Al (fcc)", "r²SCAN": -0.82, "PBEsol": -0.8, "RPBE": -0.69}, {"member": "Cu (fcc)", "r²SCAN": -0.9, "PBEsol": -0.96, "RPBE": -0.82}, {"member": "Mo (bcc)", "note": "For Si as an interstitial, or on a site beside an interstitial Mo atom, at the boundary: its highest hop along [1-10] moves 4 atoms at once, by 7.7 Å in all, in a cell only 9.5 Å wide, so its barrier may depend on that width.", "r²SCAN": -3.54, "PBEsol": -3.28, "RPBE": -3.2}, {"member": "Rh (fcc)", "r²SCAN": -2.54, "PBEsol": -2.78, "RPBE": -2.4}, {"member": "W (bcc)", "note": "For Si in place of W, with one W vacancy, at the boundary: in this narrow cell it can travel through its periodic image, by a closed row of displaced atoms or by leaving a part of itself behind, which is no lone defect's route. Such forms, and the hops whose proposed paths do so, were set aside. For Si as an interstitial, or on a site beside an interstitial W atom, at the boundary: in this narrow cell it can travel through its periodic image, by a closed row of displaced atoms or by leaving a part of itself behind, which is no lone defect's route. Such forms, and the hops whose proposed paths do so, were set aside. ", "r²SCAN": -4.67, "PBEsol": -4.34, "RPBE": -4.18}, {"member": "Ir (fcc)", "r²SCAN": -2.94, "PBEsol": -3.18, "RPBE": -2.77}], "agreement": {"margin": 0.05, "all methods": {"on_each_member's_sign": {"agree": 6, "disagree": 0}, "on_each_pair's_order": {"agree": 15, "disagree": 0}}, "PBEsol against r²SCAN": {"on_each_member's_sign": {"agree": 6, "disagree": 0}, "on_each_pair's_order": {"agree": 15, "disagree": 0}, "mean_difference": 0.0117, "mean_absolute_difference_as_percent_of_the_mean_size": 7.5, "mean_absolute_difference_in_changes_between_members_as_percent_of_their_mean_size": 16.1}, "RPBE against r²SCAN": {"on_each_member's_sign": {"agree": 6, "disagree": 0}, "on_each_pair's_order": {"agree": 15, "disagree": 0}, "mean_difference": 0.225, "mean_absolute_difference_as_percent_of_the_mean_size": 8.8, "mean_absolute_difference_in_changes_between_members_as_percent_of_their_mean_size": 9.8}}}]}